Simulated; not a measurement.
{"material": "P4₂/mnm MoO₂(100) on P2₁/c ZrO₂(110)", "family": "metals on semiconductors and insulators", "design": {"substrate": "ZrO2", "film": "MoO2 P4_2/mnm", "fit": 1}, "method": "One abrupt interface between two stoichiometric slabs in vacuum, at 0 K, with the film strained to the substrate. Indices are on the axes of each space group's standard setting. Each crystal was relaxed beforehand in r²SCAN+rVV10 in VASP. The learned potential PET-MAD ranked its faces and endings, and with D3 chose the arrangement, and but for magnetic metals and some other magnets set the film's thinning and inner displacements and each slab's far face, which DFT holds as they are. r²SCAN+rVV10 in our DFT code (PAW, 480 eV, dipole correction) relaxed up to 6 Å on each side of the interface, and the same atoms of each slab alone, for up to three pairs of endings. The values are those of the pair with the highest work of separation less the cost of its two cuts, which is the potential's less what the bare slabs gain in DFT. Band edges are those of the unstrained bulk crystals in HSE06, plus any spin–orbit shift from r²SCAN in VASP, lined up by the atoms' potentials in each slab's middle, and followed to the interface along any field there.", "check_against_measurements": {"summary": "The barriers were compared with published measurements on 249 pairs, whatever face was measured and with a pair's two barriers related by its measured gap, and were 0.45 eV off for electrons and 0.53 for holes (root mean square), with the largest misses on wide gaps. Their differences between two substrates under one metal beat predicting none, though for electrons only narrowly without the gaps of over 5 eV, but those between two metals on one substrate didn't: they were 0.44 eV off against 0.38, though 70% of those measured at 0.2 eV or more had the right sign. The works were compared with those of 62 pairs, mostly from liquid drops on ceramics or glass and then raised by 28% (the median by which the solid metals' calculated surface energies exceed their liquids' measured surface tensions), and were 0.76 J/m² too high on average, most of all on nitrides, SiC and diamond, and their differences were worse than predicting none (1.04 against 0.54 J/m²). The dipole is unchecked. Where two metals' barriers were calculated to differ by 0.65 eV or more, the measured difference was typically a third of that, so a ranking of metals is the calculation's, and may not hold in real contacts. The 25 electron barriers that were calculated at 0.6 eV or less, with 1.5 eV or more for holes, were 0.5 eV too low on average. About a fifth of the library was added after this comparison: most of its magnets, ordered alloys and semimetals, every crystal of over 24 atoms, and those with Pr, Nd or a noble gas. Eleven electron barriers with those metals, seven of them Cr's, were then 0.77 eV off, or 0.43 without Cr on BN, which was 2.2 eV too low. Three more were stopped unfinished.", "properties": {"electron barrier": {"bar": "missed, with an error in a change of substrate of 0.63 eV, against a bar of 0.40 and 1.31 for predicting no change", "least_change_taken_as_resolved": "0.65 eV"}, "hole barrier": {"bar": "missed, with an error in a change of substrate of 0.80 eV, against a bar of 0.40 and 1.71 for predicting no change", "least_change_taken_as_resolved": "0.8 eV"}}, "failed": {"a barrier's change between two metals on one substrate": "an error of 0.44 eV, against a bar of 0.40 and 0.38 for predicting no change", "work of separation": "an error in a change of 1.04 J/m², against a bar of 0.45 and 0.54 for predicting no change"}}, "known_limit": "Against measurements of liquid metals on crystals with a gap, this method's works of separation did worse than predicting no change. They are those of ideal, clean faces, and can be many times the measured ones, above all on diamond, SiC and nitrides.", "warnings": ["MoO₂ is taken to have no magnetic order, and so has no spin here, whether or not r²SCAN would give it a moment.", "Nothing tests how far the two crystals would react in time, or whether this interface could be grown. Other faces, endings or oxygen contents can give very different values."], "caution": "Some of these results are doubtful; see the notes after them.", "substrate": {"formula": "ZrO2", "space_group": "P2_1/c", "lattice_lengths_A": [5.141, 5.22, 5.318], "face": "(110)", "cells_in_the_ending": 1, "outer_planes_before_relaxing": "ZrO₃, Zr at 0.5 Å, O at 0.8 Å, O at 1.5 Å", "on_the_relaxed_bare_face": "each element's outermost atom lies at a depth of 0.0 Å for O and 0.4 Å for Zr", "hse06_gap_eV": 5.2, "r2scan_rvv10_gap_without_spin_orbit_coupling_eV": 4.13, "spin_orbit_coupling_included": true, "bare_ionisation_energy_eV": 6.92, "bare_electron_affinity_eV": 1.71}, "film": {"formula": "MoO2", "space_group": "P4_2/mnm", "lattice_lengths_A": [4.912, 4.912, 2.706], "face": "(100)", "cells_in_the_ending": 1, "outer_planes_before_relaxing": "O, Mo at 1.1 Å, O at 2.1 Å, O at 2.5 Å", "on_the_relaxed_bare_face": "each element's outermost atom lies at a depth of 0.0 Å for O and 1.3 Å for Mo", "note": "The lattice lengths are the unstrained crystal's, and the bare levels the strained film's.", "bare_work_function_eV": 6.3}, "fit": "6 cells of MoO₂(100) on 2 of ZrO₂(110), with [001] along [001], in 77.4 Å² and 210 atoms; the film is strained by +2.0% and −4.8% in the plane and +1.1% along its normal", "values": {"electron_barrier_eV": 2.75, "hole_barrier_eV": 2.45, "work_of_separation_J_per_m2": 1.32, "shortest_distance_across_A": 1.79, "interface_dipole_eV": 1.84}, "standard_errors": {}, "definitions": {"electron_barrier_eV": "The substrate's conduction edge less the Fermi level.", "hole_barrier_eV": "The Fermi level less the substrate's valence edge.", "work_of_separation_J_per_m2": "The energy to part the interface into two relaxed slabs, with the film still strained.", "shortest_distance_across_A": "The shortest distance between an atom of the substrate and one of the film.", "interface_dipole_eV": "How far joining raises the film's levels against the substrate's, from where a common vacuum level puts them."}, "search": ["the learned potential PET-MAD, with D3's dispersion, relaxed 32 placings, and has a work of separation of 1.14 J/m² for this one", "ZrO₂ ends, before relaxing and in one cell of its face, in ZrO₃, Zr at 0.5 Å, O at 0.8 Å, O at 1.5 Å", "MoO₂ ends, before relaxing and in one cell of its face, in O, Mo at 1.1 Å, O at 2.1 Å, O at 2.5 Å"], "other_endings": [], "bonding": "shortest distance across 1.79 Å (Mo–O, the film's atom first); contacts within 1.17 times their covalent radii and 0.7 Å of both atoms' shortest: Mo–O 1.3 per nm² at 1.79 Å, O–Zr 5.2 per nm² at 2.21–2.50 Å", "structure": {"cell_A": [[5.318, 0.0, 0.0], [-1.661, 14.559, 0.0], [0.0, 0.0, 44.8]], "symbols": "O O O Zr Zr O O Zr Zr O O O O O O Zr Zr O O Zr Zr O O O O O O Zr Zr O O Zr Zr O O O O O O Zr Zr O O Zr Zr O O O O O O Zr Zr O O Zr Zr O O O O O O Zr Zr O O Zr Zr O O O O O O Zr Zr O O Zr Zr O O O O O O Zr Zr O O Zr Zr O O O O O O Zr Zr O O Zr Zr O O O O O O Zr Zr O O Zr Zr O O O O Mo O O Mo O O Mo O O Mo O O Mo O O Mo O O Mo O O Mo O O Mo O O Mo O O Mo O O Mo O O Mo O O Mo O O Mo O O Mo O O Mo O O Mo O O Mo O O Mo O O Mo O O Mo O O Mo O O Mo O O Mo O O Mo O O Mo O O Mo O O Mo O O Mo O", "substrate_atoms": 120, "positions_from_the_learned_potential_A": [[2.78, 4.17, 6.98], [0.26, 4.27, 7.03], [3.08, 7.17, 7.11], [1.43, 2.59, 7.35], [1.54, 5.93, 7.48], [1.3, 0.49, 7.31], [-0.24, 2.27, 8.47], [4.1, 4.09, 8.6], [4.94, 0.22, 8.76], [2.44, 2.71, 9.0], [0.06, 5.82, 9.07], [2.69, 5.72, 9.18], [3.74, 0.65, 10.53], [1.09, 0.74, 10.61], [4.1, 3.64, 10.7], [1.44, 6.25, 10.84], [2.37, 2.4, 11.05], [1.44, 4.22, 11.29], [-0.31, 5.97, 12.02], [4.96, 0.51, 12.32], [-0.3, 3.96, 12.52], [2.35, 6.59, 12.62], [0.93, 2.19, 12.73], [3.59, 2.24, 12.78], [3.73, 4.42, 14.18], [1.07, 4.47, 14.23], [4.96, 0.07, 14.34], [2.3, 2.69, 14.45], [2.35, 6.15, 14.64], [2.3, 0.69, 14.95], [0.53, 2.43, 15.65], [-0.36, 4.26, 15.96], [0.53, 0.43, 16.15], [3.18, 3.06, 16.26], [0.93, 5.93, 16.37], [3.59, 5.98, 16.42], [4.56, 0.88, 17.82], [1.9, 0.94, 17.87], [-0.36, 3.81, 17.98], [2.3, 6.44, 18.08], [3.19, 2.61, 18.28], [2.3, 4.44, 18.59], [0.55, 6.16, 19.32], [0.48, 0.75, 19.55], [0.57, 4.15, 19.8], [3.22, 6.74, 19.9], [1.81, 2.35, 20.05], [4.43, 2.46, 20.0], [4.63, 4.53, 21.55], [2.0, 4.52, 21.53], [0.22, 0.59, 21.55], [3.32, 2.74, 21.85], [3.3, 6.32, 22.0], [2.79, 0.6, 22.4], [2.02, 2.81, 23.44], [0.66, 4.47, 23.21], [0.96, 1.0, 23.38], [4.86, 2.52, 23.21], [1.87, 6.13, 23.5], [-0.65, 6.14, 23.59], [1.95, 11.45, 6.98], [-0.57, 11.55, 7.03], [2.25, 14.45, 7.11], [0.6, 9.86, 7.35], [0.71, 13.21, 7.48], [0.47, 7.77, 7.31], [-1.07, 9.55, 8.47], [3.27, 11.36, 8.6], [4.11, 7.5, 8.76], [1.6, 9.99, 9.0], [-0.77, 13.1, 9.07], [1.86, 13.0, 9.18], [2.91, 7.93, 10.53], [0.26, 8.02, 10.61], [3.27, 10.92, 10.7], [0.61, 13.53, 10.84], [1.54, 9.68, 11.05], [0.61, 11.5, 11.29], [-1.14, 13.25, 12.02], [4.13, 7.79, 12.32], [-1.14, 11.24, 12.52], [1.52, 13.87, 12.62], [0.1, 9.46, 12.73], [2.76, 9.52, 12.78], [2.9, 11.7, 14.18], [0.24, 11.75, 14.23], [4.13, 7.35, 14.34], [1.47, 9.97, 14.45], [1.52, 13.43, 14.64], [1.47, 7.97, 14.95], [-0.31, 9.71, 15.65], [-1.19, 11.53, 15.96], [-0.3, 7.71, 16.15], [2.35, 10.33, 16.26], [0.1, 13.21, 16.37], [2.76, 13.26, 16.42], [3.73, 8.16, 17.82], [1.07, 8.22, 17.87], [-1.19, 11.09, 17.98], [1.47, 13.72, 18.08], [2.35, 9.89, 18.28], [1.47, 11.72, 18.59], [-0.27, 13.48, 19.34], [-0.39, 8.0, 19.59], [-0.33, 11.44, 19.78], [2.4, 14.05, 19.87], [0.89, 9.71, 20.0], [3.55, 9.7, 20.04], [3.64, 11.88, 21.33], [0.98, 12.06, 21.69], [-0.36, 7.61, 21.59], [2.22, 10.18, 21.78], [2.41, 13.64, 21.85], [2.31, 8.17, 22.19], [0.46, 9.87, 22.94], [-0.59, 11.63, 23.21], [0.6, 7.8, 23.35], [3.1, 10.64, 23.52], [0.24, 12.17, 25.11], [-1.52, 13.53, 23.4], [3.87, 3.74, 37.82], [-0.13, 3.9, 36.46], [3.56, 0.21, 35.58], [-0.24, 2.56, 35.19], [3.72, 1.51, 34.01], [5.03, 0.42, 32.97], [3.84, 2.86, 32.67], [-0.12, 3.91, 31.55], [3.54, 0.13, 30.51], [-0.25, 2.52, 30.07], [3.58, 1.41, 29.12], [5.05, 0.45, 28.1], [3.84, 2.69, 27.55], [-0.2, 3.95, 26.75], [1.96, 14.3, 25.48], [1.87, 13.44, 37.82], [3.2, 13.6, 36.46], [1.56, 9.91, 35.58], [3.08, 12.26, 35.19], [1.73, 11.21, 34.01], [3.03, 10.13, 32.97], [1.85, 12.57, 32.67], [3.2, 13.62, 31.55], [1.59, 9.84, 30.41], [3.05, 12.31, 30.13], [1.8, 11.25, 29.01], [3.0, 10.15, 27.79], [1.86, 12.63, 27.48], [3.32, 13.86, 26.68], [1.56, 8.69, 25.26], [1.54, 8.59, 37.82], [2.87, 8.75, 36.46], [1.23, 5.06, 35.58], [2.75, 7.41, 35.19], [1.39, 6.36, 34.01], [2.7, 5.28, 32.97], [1.51, 7.71, 32.67], [2.87, 8.77, 31.55], [1.25, 4.98, 30.46], [2.72, 7.42, 30.2], [1.48, 6.35, 29.12], [2.67, 5.26, 27.93], [1.58, 7.73, 27.62], [3.0, 8.72, 26.58], [1.15, 4.37, 25.43], [1.21, 3.74, 37.82], [2.53, 3.9, 36.46], [0.9, 0.21, 35.58], [2.42, 2.56, 35.19], [1.06, 1.51, 34.01], [2.37, 0.42, 32.97], [1.18, 2.86, 32.67], [2.54, 3.91, 31.55], [0.94, 0.16, 30.49], [2.42, 2.6, 30.16], [1.19, 1.47, 29.09], [2.34, 0.35, 27.97], [1.21, 2.82, 27.53], [2.63, 3.93, 26.65], [0.95, 0.34, 25.51], [-0.79, 13.44, 37.82], [0.54, 13.6, 36.46], [-1.09, 9.91, 35.58], [0.43, 12.26, 35.19], [-0.93, 11.21, 34.01], [0.37, 10.13, 32.97], [-0.81, 12.57, 32.67], [0.55, 13.62, 31.55], [-1.1, 9.82, 30.43], [0.4, 12.23, 30.06], [-1.09, 11.19, 29.05], [0.33, 10.21, 27.88], [-0.89, 12.53, 27.58], [0.41, 13.45, 26.34], [-0.98, 8.62, 25.15], [4.2, 8.59, 37.82], [0.21, 8.75, 36.46], [3.89, 5.06, 35.58], [0.09, 7.41, 35.19], [4.05, 6.36, 34.01], [0.04, 5.28, 32.97], [4.17, 7.71, 32.67], [0.21, 8.77, 31.55], [3.89, 4.97, 30.48], [0.07, 7.36, 30.12], [3.92, 6.31, 29.15], [-0.01, 5.3, 28.0], [4.21, 7.65, 27.64], [0.21, 8.76, 26.68], [3.92, 4.12, 25.27]], "relaxed_positions_A": [[2.78, 4.17, 6.98], [0.26, 4.27, 7.03], [3.08, 7.17, 7.11], [1.43, 2.59, 7.35], [1.54, 5.93, 7.48], [1.3, 0.49, 7.31], [-0.24, 2.27, 8.47], [4.1, 4.09, 8.6], [4.94, 0.22, 8.76], [2.44, 2.71, 9.0], [0.06, 5.82, 9.07], [2.69, 5.72, 9.18], [3.74, 0.65, 10.53], [1.09, 0.74, 10.61], [4.1, 3.64, 10.7], [1.44, 6.25, 10.84], [2.37, 2.4, 11.05], [1.44, 4.22, 11.29], [-0.31, 5.97, 12.02], [4.96, 0.51, 12.32], [-0.3, 3.96, 12.52], [2.35, 6.59, 12.62], [0.93, 2.19, 12.73], [3.59, 2.24, 12.78], [3.73, 4.42, 14.18], [1.07, 4.47, 14.23], [4.96, 0.07, 14.34], [2.3, 2.69, 14.45], [2.35, 6.15, 14.64], [2.3, 0.69, 14.95], [0.53, 2.43, 15.65], [-0.36, 4.26, 15.96], [0.53, 0.43, 16.15], [3.18, 3.06, 16.26], [0.93, 5.93, 16.37], [3.59, 5.98, 16.42], [4.56, 0.88, 17.82], [1.9, 0.94, 17.87], [-0.36, 3.81, 17.98], [2.3, 6.44, 18.08], [3.19, 2.61, 18.28], [2.3, 4.44, 18.59], [0.55, 6.16, 19.33], [0.48, 0.75, 19.55], [0.57, 4.16, 19.8], [3.22, 6.74, 19.9], [1.82, 2.34, 20.05], [4.44, 2.45, 20.01], [4.62, 4.53, 21.54], [1.99, 4.52, 21.52], [0.22, 0.58, 21.56], [3.32, 2.74, 21.84], [3.28, 6.32, 21.99], [2.79, 0.6, 22.39], [2.03, 2.8, 23.42], [0.65, 4.47, 23.19], [0.97, 1.0, 23.37], [4.86, 2.53, 23.22], [1.86, 6.12, 23.51], [-0.67, 6.14, 23.6], [1.95, 11.45, 6.98], [-0.57, 11.55, 7.03], [2.25, 14.45, 7.11], [0.6, 9.86, 7.35], [0.71, 13.21, 7.48], [0.47, 7.77, 7.31], [-1.07, 9.55, 8.47], [3.27, 11.36, 8.6], [4.11, 7.5, 8.76], [1.6, 9.99, 9.0], [-0.77, 13.1, 9.07], [1.86, 13.0, 9.18], [2.91, 7.93, 10.53], [0.26, 8.02, 10.61], [3.27, 10.92, 10.7], [0.61, 13.53, 10.84], [1.54, 9.68, 11.05], [0.61, 11.5, 11.29], [-1.14, 13.25, 12.02], [4.13, 7.79, 12.32], [-1.14, 11.24, 12.52], [1.52, 13.87, 12.62], [0.1, 9.46, 12.73], [2.76, 9.52, 12.78], [2.9, 11.7, 14.18], [0.24, 11.75, 14.23], [4.13, 7.35, 14.34], [1.47, 9.97, 14.45], [1.52, 13.43, 14.64], [1.47, 7.97, 14.95], [-0.31, 9.71, 15.65], [-1.19, 11.53, 15.96], [-0.3, 7.71, 16.15], [2.35, 10.33, 16.26], [0.1, 13.21, 16.37], [2.76, 13.26, 16.42], [3.73, 8.16, 17.82], [1.07, 8.22, 17.87], [-1.19, 11.09, 17.98], [1.47, 13.72, 18.08], [2.35, 9.89, 18.28], [1.47, 11.72, 18.59], [-0.28, 13.47, 19.34], [-0.39, 7.99, 19.6], [-0.33, 11.44, 19.78], [2.39, 14.05, 19.86], [0.89, 9.71, 20.01], [3.55, 9.7, 20.05], [3.64, 11.88, 21.34], [0.98, 12.06, 21.69], [-0.38, 7.62, 21.59], [2.22, 10.18, 21.78], [2.41, 13.63, 21.84], [2.29, 8.17, 22.19], [0.45, 9.87, 22.94], [-0.58, 11.63, 23.21], [0.59, 7.81, 23.36], [3.11, 10.64, 23.53], [0.29, 12.19, 25.07], [-1.53, 13.53, 23.43], [3.93, 3.76, 37.79], [-0.07, 3.92, 36.43], [3.62, 0.23, 35.54], [-0.18, 2.58, 35.15], [3.78, 1.53, 33.97], [5.08, 0.45, 32.94], [3.9, 2.88, 32.64], [-0.06, 3.94, 31.52], [3.6, 0.17, 30.48], [-0.2, 2.56, 30.0], [3.6, 1.43, 29.06], [5.08, 0.45, 28.08], [3.86, 2.68, 27.43], [-0.12, 3.96, 26.77], [2.01, 14.37, 25.49], [1.93, 13.47, 37.79], [3.26, 13.63, 36.43], [1.62, 9.94, 35.54], [3.14, 12.29, 35.15], [1.78, 11.23, 33.97], [3.09, 10.15, 32.94], [1.9, 12.59, 32.64], [3.26, 13.64, 31.52], [1.65, 9.88, 30.39], [3.12, 12.35, 30.09], [1.88, 11.27, 28.98], [3.06, 10.14, 27.76], [1.95, 12.64, 27.43], [3.39, 13.87, 26.65], [1.6, 8.63, 25.2], [1.6, 8.61, 37.79], [2.92, 8.77, 36.43], [1.29, 5.08, 35.54], [2.81, 7.43, 35.15], [1.45, 6.38, 33.97], [2.76, 5.3, 32.94], [1.57, 7.74, 32.64], [2.93, 8.79, 31.52], [1.31, 5.02, 30.45], [2.78, 7.46, 30.16], [1.54, 6.36, 29.09], [2.72, 5.23, 27.9], [1.64, 7.66, 27.55], [3.0, 8.73, 26.55], [1.14, 4.29, 25.35], [1.27, 3.76, 37.79], [2.59, 3.92, 36.43], [0.96, 0.23, 35.54], [2.48, 2.58, 35.15], [1.12, 1.53, 33.97], [2.43, 0.45, 32.94], [1.24, 2.88, 32.64], [2.6, 3.94, 31.52], [0.99, 0.19, 30.48], [2.46, 2.63, 30.11], [1.24, 1.46, 29.06], [2.39, 0.31, 27.95], [1.22, 2.7, 27.42], [2.57, 3.92, 26.64], [1.02, 0.34, 25.5], [-0.73, 13.47, 37.79], [0.6, 13.63, 36.43], [-1.04, 9.94, 35.54], [0.48, 12.29, 35.15], [-0.88, 11.23, 33.97], [0.43, 10.15, 32.94], [-0.76, 12.59, 32.64], [0.6, 13.64, 31.52], [-1.04, 9.84, 30.41], [0.46, 12.26, 30.03], [-1.03, 11.2, 29.01], [0.42, 10.25, 27.87], [-0.81, 12.55, 27.55], [0.49, 13.45, 26.32], [-0.91, 8.64, 25.18], [4.26, 8.61, 37.79], [0.26, 8.77, 36.43], [3.95, 5.08, 35.54], [0.15, 7.43, 35.15], [4.11, 6.38, 33.97], [0.1, 5.3, 32.94], [4.23, 7.74, 32.64], [0.27, 8.79, 31.52], [3.94, 5.0, 30.46], [0.12, 7.39, 30.07], [3.96, 6.33, 29.1], [0.06, 5.33, 27.99], [4.27, 7.66, 27.57], [0.32, 8.78, 26.68], [3.93, 4.17, 25.34]], "largest_force_eV_per_A": 0.077}, "notes_on_the_results": {"warnings": ["The joined cell has rearranged, moving an atom of O in ZrO₂ by 2.0 Å, and another search could end elsewhere.", "The crystals have begun to react or mix, and the values include that. These atoms have lost at least half of their shortest bonds to their own crystal, and are bonded to the other: 1 O of ZrO₂ (from Zr to Mo)."]}, "run_times": ["structure search with the learned potential PET-MAD and D3 (210 atoms): 594 s on 16 vCPUs (AMD EPYC).", "r²SCAN+rVV10 potentials and edges of a bulk crystal in our DFT code (12 atoms): 6 s on 16 vCPUs (AMD EPYC).", "HSE06 band edges of a bulk crystal in our DFT code (12 atoms): 7 s on 16 vCPUs (AMD EPYC).", "r²SCAN+rVV10 relaxation of a slab in our DFT code, 3 runs (90 to 210 atoms): 197 to 1,419 s each on 16 vCPUs (AMD EPYC).", "r²SCAN+rVV10 single point of a slab in our DFT code, 3 runs (90 to 210 atoms): 67 to 320 s each on 16 vCPUs (AMD EPYC)."]}